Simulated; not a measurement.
{"material": "I4/mcm Nb₅Ge₃(110) on R-3m BaTiF₆(01-12)", "family": "metals on semiconductors and insulators", "design": {"substrate": "BaTiF6", "film": "Nb5Ge3", "fit": 1}, "method": "One abrupt interface between two stoichiometric slabs in vacuum, at 0 K, with the film strained to the substrate. Indices are on the axes of each space group's standard setting. Each crystal was relaxed beforehand in r²SCAN+rVV10 in VASP. The learned potential PET-MAD ranked its faces and endings, and with D3 chose the arrangement, and but for magnetic metals and some other magnets set the film's thinning and inner displacements and each slab's far face, which DFT holds as they are. r²SCAN+rVV10 in our DFT code (PAW, 480 eV, dipole correction) relaxed up to 6 Å on each side of the interface, and the same atoms of each slab alone, for up to three pairs of endings. The values are those of the pair with the highest work of separation less the cost of its two cuts, which is the potential's less what the bare slabs gain in DFT. Band edges are those of the unstrained bulk crystals in HSE06, plus any spin–orbit shift from r²SCAN in VASP, lined up by the atoms' potentials in each slab's middle, and followed to the interface along any field there.", "check_against_measurements": {"summary": "The barriers were compared with published measurements on 249 pairs, whatever face was measured and with a pair's two barriers related by its measured gap, and were 0.45 eV off for electrons and 0.53 for holes (root mean square), with the largest misses on wide gaps. Their differences between two substrates under one metal beat predicting none, though for electrons only narrowly without the gaps of over 5 eV, but those between two metals on one substrate didn't: they were 0.44 eV off against 0.38, though 70% of those measured at 0.2 eV or more had the right sign. The works were compared with those of 62 pairs, mostly from liquid drops on ceramics or glass and then raised by 28% (the median by which the solid metals' calculated surface energies exceed their liquids' measured surface tensions), and were 0.76 J/m² too high on average, most of all on nitrides, SiC and diamond, and their differences were worse than predicting none (1.04 against 0.54 J/m²). The dipole is unchecked. Where two metals' barriers were calculated to differ by 0.65 eV or more, the measured difference was typically a third of that, so a ranking of metals is the calculation's, and may not hold in real contacts. The 25 electron barriers that were calculated at 0.6 eV or less, with 1.5 eV or more for holes, were 0.5 eV too low on average. About a fifth of the library was added after this comparison: most of its magnets, ordered alloys and semimetals, every crystal of over 24 atoms, and those with Pr, Nd or a noble gas. Eleven electron barriers with those metals, seven of them Cr's, were then 0.77 eV off, or 0.43 without Cr on BN, which was 2.2 eV too low. Three more were stopped unfinished.", "properties": {"electron barrier": {"bar": "missed, with an error in a change of substrate of 0.63 eV, against a bar of 0.40 and 1.31 for predicting no change", "least_change_taken_as_resolved": "0.65 eV"}, "hole barrier": {"bar": "missed, with an error in a change of substrate of 0.80 eV, against a bar of 0.40 and 1.71 for predicting no change", "least_change_taken_as_resolved": "0.8 eV"}}, "failed": {"a barrier's change between two metals on one substrate": "an error of 0.44 eV, against a bar of 0.40 and 0.38 for predicting no change", "work of separation": "an error in a change of 1.04 J/m², against a bar of 0.45 and 0.54 for predicting no change"}}, "known_limit": "Against measurements of liquid metals on crystals with a gap, this method's works of separation did worse than predicting no change. They are those of ideal, clean faces, and can be many times the measured ones, above all on diamond, SiC and nitrides.", "warnings": ["Nothing tests how far the two crystals would react in time, or whether this interface could be grown. Other faces, endings or oxygen contents can give very different values."], "caution": "Some of these results are doubtful; see the notes after them.", "substrate": {"formula": "BaTiF6", "space_group": "R-3m", "lattice_lengths_A": [7.346, 7.346, 7.177], "face": "(01-12)", "cells_in_the_ending": 1, "outer_planes_before_relaxing": "F, F₂ at 1.1 Å, BaTi at 1.7 Å, F₂ at 2.3 Å", "on_the_relaxed_bare_face": "each element's outermost atom lies at a depth of 0.0 Å for F, 1.6 Å for Ti and 1.9 Å for Ba", "hse06_gap_eV": 6.64, "r2scan_rvv10_gap_without_spin_orbit_coupling_eV": 4.98, "spin_orbit_coupling_included": true, "bare_ionisation_energy_eV": 10.26, "bare_electron_affinity_eV": 3.63}, "film": {"formula": "Nb5Ge3", "space_group": "I4/mcm", "lattice_lengths_A": [10.162, 10.162, 5.123], "face": "(110)", "cells_in_the_ending": 1, "outer_planes_before_relaxing": "Nb₂Ge, Nb₂ at 1.1 Å, Nb₂Ge₂ at 2.5 Å", "on_the_relaxed_bare_face": "each element's outermost atom lies at a depth of 0.0 Å for Ge and 0.1 Å for Nb", "note": "The lattice lengths are the unstrained crystal's, and the bare levels the strained film's.", "bare_work_function_eV": 4.05}, "fit": "2 cells of Nb₅Ge₃(110) on 2 of BaTiF₆(01-12), with [001] along [01-1-1], in 71.5 Å² and 160 atoms; the film is strained by +2.2% and −5.0% in the plane and +1.1% along its normal", "values": {"electron_barrier_eV": 0.53, "hole_barrier_eV": 6.11, "work_of_separation_J_per_m2": 1.03, "shortest_distance_across_A": 2.08, "interface_dipole_eV": -0.11}, "standard_errors": {"electron_barrier_eV": 0.2, "hole_barrier_eV": 0.2, "interface_dipole_eV": 0.2}, "definitions": {"electron_barrier_eV": "The substrate's conduction edge less the Fermi level.", "hole_barrier_eV": "The Fermi level less the substrate's valence edge.", "work_of_separation_J_per_m2": "The energy to part the interface into two relaxed slabs, with the film still strained.", "shortest_distance_across_A": "The shortest distance between an atom of the substrate and one of the film.", "interface_dipole_eV": "How far joining raises the film's levels against the substrate's, from where a common vacuum level puts them.", "standard_errors": "Rough allowances for tied endings, a field in a slab, charge in r²SCAN's bands or a semimetal's gap on the k-mesh. They aren't statistical, and leave out the method's own error."}, "search": ["the learned potential PET-MAD, with D3's dispersion, relaxed 30 placings of 3 pairs of endings, and has a work of separation of 1.33 J/m² for this one", "BaTiF₆ ends, before relaxing and in one cell of its face, in F, F₂ at 1.1 Å, BaTi at 1.7 Å, F₂ at 2.3 Å", "Nb₅Ge₃ ends, before relaxing and in one cell of its face, in Nb₂Ge, Nb₂ at 1.1 Å, Nb₂Ge₂ at 2.5 Å"], "other_endings": ["in the same DFT with Nb₅Ge₃ ending in Ge, Nb₂Ge at 1.1 Å, Nb₂ at 2.1 Å (the cut goes through a plane of Ge₂, and leaves it partly filled, with Ge), which ranks 0.24 J/m² behind: electron barrier 0.59 eV, hole barrier 6.05 eV, dipole +0.42 eV and work of separation 0.68 J/m², with a bare work function of 4.63 eV for Nb₅Ge₃ and Nb–F nearest across (its joined cell's furthest atom, of F, moved 1.12 Å; less sure, for charge in r²SCAN's own bands)", "in the same DFT with Nb₅Ge₃ ending in Ge₂, Nb₂Ge at 1.1 Å, Nb₂ at 2.1 Å, which ranks 0.51 J/m² behind: electron barrier 0.59 eV, hole barrier 6.05 eV, dipole +0.54 eV and work of separation 0.49 J/m², with a bare work function of 4.75 eV for Nb₅Ge₃ and Nb–F nearest across (its joined cell's furthest atom, of F, moved 0.94 Å; less sure, for a field in a slab)"], "bonding": "shortest distance across 2.08 Å (Nb–F, the film's atom first); contacts within 1.17 times their covalent radii and 0.7 Å of both atoms' shortest: Nb–F 5.6 per nm² at 2.08–2.15 Å, Ge–Ba 2.8 per nm² at 3.50–3.74 Å", "structure": {"cell_A": [[4.869, 0.0, 0.0], [0.0, 14.692, 0.0], [0.0, 0.0, 48.0]], "symbols": "F F F Ba Ti F F F F F F Ba Ti F F F F F F Ba Ti F F F F F F Ba Ti F F F F F F Ba Ti F F F F F F Ba Ti F F F F F F Ba Ti F F F F F F Ba Ti F F F F F F Ba Ti F F F F F F Ba Ti F F F F F F Ba Ti F F F F F F Ba Ti F F F Ge Ge Nb Nb Ge Nb Nb Nb Nb Ge Ge Nb Nb Ge Nb Nb Ge Ge Nb Nb Ge Nb Nb Nb Nb Ge Ge Nb Nb Ge Nb Nb Ge Ge Nb Nb Ge Nb Nb Nb Nb Ge Ge Nb Nb Ge Nb Nb Ge Ge Nb Nb Ge Nb Nb Nb Nb Ge Ge Nb Nb Ge Nb Nb", "substrate_atoms": 96, "positions_from_the_learned_potential_A": [[3.1, 0.0, 7.0], [0.16, 1.45, 8.09], [0.16, 5.89, 8.09], [1.55, 3.67, 8.91], [3.95, 0.0, 8.56], [2.72, 6.06, 9.3], [2.72, 1.28, 9.3], [3.92, 3.67, 10.11], [4.71, 0.0, 10.33], [0.95, 4.95, 11.26], [0.95, 2.39, 11.26], [2.2, 0.0, 11.74], [4.61, 3.67, 11.89], [3.41, 2.39, 12.46], [3.4, 4.96, 12.45], [4.54, 0.0, 13.27], [0.49, 3.67, 13.58], [1.63, 1.29, 14.37], [1.63, 6.05, 14.37], [2.85, 3.67, 14.99], [0.42, 0.0, 14.99], [4.08, 6.05, 15.6], [4.08, 1.29, 15.6], [0.35, 3.67, 16.39], [1.16, 0.0, 16.7], [2.3, 4.97, 17.49], [2.3, 2.38, 17.49], [3.53, 0.0, 18.11], [1.09, 3.67, 18.11], [4.75, 2.38, 18.73], [4.75, 4.97, 18.73], [1.02, 0.0, 19.52], [1.84, 3.67, 19.83], [2.99, 1.28, 20.67], [2.87, 6.04, 20.79], [4.2, 3.67, 21.14], [1.77, 14.69, 21.2], [0.4, 6.09, 21.86], [0.59, 1.32, 21.85], [1.62, 4.07, 22.96], [2.42, 14.69, 23.01], [3.77, 4.88, 24.31], [3.51, 2.43, 23.45], [4.8, 14.69, 24.15], [2.46, 3.55, 24.51], [1.15, 2.3, 24.86], [1.56, 4.94, 25.69], [3.44, 2.63, 25.96], [3.1, 7.35, 7.0], [0.16, 8.8, 8.09], [0.16, 13.24, 8.09], [1.55, 11.02, 8.91], [3.95, 7.35, 8.56], [2.72, 13.41, 9.3], [2.72, 8.63, 9.3], [3.92, 11.02, 10.11], [4.71, 7.35, 10.33], [0.95, 12.3, 11.26], [0.95, 9.74, 11.26], [2.2, 7.35, 11.74], [4.61, 11.02, 11.89], [3.41, 9.73, 12.46], [3.4, 12.3, 12.45], [4.54, 7.35, 13.27], [0.49, 11.02, 13.58], [1.63, 8.64, 14.37], [1.63, 13.4, 14.37], [2.85, 11.02, 14.99], [0.42, 7.35, 14.99], [4.08, 13.4, 15.6], [4.08, 8.64, 15.6], [0.35, 11.02, 16.39], [1.16, 7.35, 16.7], [2.3, 12.31, 17.49], [2.3, 9.73, 17.49], [3.53, 7.35, 18.11], [1.09, 11.02, 18.11], [4.75, 9.73, 18.73], [4.75, 12.31, 18.73], [1.02, 7.35, 19.52], [1.84, 11.02, 19.83], [2.87, 8.65, 20.78], [3.0, 13.42, 20.67], [4.2, 11.02, 21.13], [1.65, 7.35, 21.24], [0.6, 13.36, 21.84], [0.39, 8.61, 21.86], [1.64, 10.61, 22.97], [2.29, 7.35, 23.09], [3.53, 12.25, 23.43], [3.78, 9.82, 24.36], [4.67, 7.35, 24.21], [2.47, 11.16, 24.51], [1.57, 9.78, 25.7], [1.15, 12.4, 24.85], [3.46, 12.13, 25.94], [0.1, 11.03, 41.0], [2.53, 11.03, 41.0], [3.75, 5.86, 39.92], [3.75, 8.85, 39.92], [1.32, 7.36, 39.86], [1.32, 9.92, 38.83], [1.32, 4.78, 38.83], [0.1, 7.36, 37.41], [2.53, 7.36, 37.41], [3.75, 4.92, 37.39], [3.75, 9.79, 37.39], [1.31, 4.75, 35.93], [1.32, 9.96, 35.93], [1.32, 7.36, 34.99], [3.75, 8.84, 34.82], [3.75, 5.87, 34.82], [2.53, 11.03, 33.77], [0.1, 11.03, 33.77], [1.33, 5.87, 32.73], [1.32, 8.84, 32.73], [3.76, 7.36, 32.54], [3.76, 9.97, 31.58], [3.76, 4.74, 31.59], [2.56, 7.36, 30.11], [0.12, 7.36, 30.13], [1.34, 4.94, 30.13], [1.34, 9.77, 30.13], [3.79, 4.83, 28.78], [3.79, 9.88, 28.78], [3.82, 7.35, 27.59], [1.39, 8.85, 27.61], [1.39, 5.87, 27.61], [2.53, 3.68, 41.0], [0.1, 3.68, 41.0], [1.32, 13.2, 39.92], [1.32, 1.51, 39.92], [3.75, 0.01, 39.86], [3.75, 2.58, 38.83], [3.75, 12.13, 38.83], [2.54, 0.01, 37.41], [0.09, 0.01, 37.41], [1.31, 12.27, 37.39], [1.31, 2.45, 37.39], [3.75, 12.1, 35.93], [3.75, 2.62, 35.93], [3.75, 0.01, 34.99], [1.32, 1.49, 34.82], [1.32, 13.22, 34.82], [0.1, 3.68, 33.77], [2.53, 3.68, 33.77], [3.74, 13.22, 32.74], [3.74, 1.5, 32.74], [1.31, 0.01, 32.56], [1.3, 2.63, 31.6], [1.3, 12.08, 31.6], [0.07, 0.01, 30.18], [2.5, 0.01, 30.16], [3.72, 12.28, 30.16], [3.73, 2.43, 30.17], [1.28, 12.19, 28.82], [1.28, 2.53, 28.82], [1.24, 0.01, 27.65], [3.68, 1.5, 27.69], [3.69, 13.23, 27.69]], "relaxed_positions_A": [[3.1, 0.0, 7.0], [0.16, 1.45, 8.09], [0.16, 5.89, 8.09], [1.55, 3.67, 8.91], [3.95, 0.0, 8.56], [2.72, 6.06, 9.3], [2.72, 1.28, 9.3], [3.92, 3.67, 10.11], [4.71, 0.0, 10.33], [0.95, 4.95, 11.26], [0.95, 2.39, 11.26], [2.2, 0.0, 11.74], [4.61, 3.67, 11.89], [3.41, 2.39, 12.46], [3.4, 4.96, 12.45], [4.54, 0.0, 13.27], [0.49, 3.67, 13.58], [1.63, 1.29, 14.37], [1.63, 6.05, 14.37], [2.85, 3.67, 14.99], [0.42, 0.0, 14.99], [4.08, 6.05, 15.6], [4.08, 1.29, 15.6], [0.35, 3.67, 16.39], [1.16, 0.0, 16.7], [2.3, 4.97, 17.49], [2.3, 2.38, 17.49], [3.53, 0.0, 18.11], [1.09, 3.67, 18.11], [4.75, 2.38, 18.73], [4.75, 4.97, 18.73], [1.02, 0.0, 19.52], [1.84, 3.67, 19.83], [3.01, 1.28, 20.64], [2.9, 6.04, 20.72], [4.2, 3.68, 21.21], [1.78, 14.69, 21.21], [0.42, 6.08, 21.86], [0.59, 1.33, 21.82], [1.62, 4.04, 22.9], [2.4, 14.69, 23.03], [3.77, 4.88, 24.23], [3.51, 2.4, 23.44], [4.76, 14.69, 24.14], [2.44, 3.54, 24.49], [1.14, 2.29, 24.83], [1.58, 4.91, 25.68], [3.43, 2.66, 25.94], [3.1, 7.35, 7.0], [0.16, 8.8, 8.09], [0.16, 13.24, 8.09], [1.55, 11.02, 8.91], [3.95, 7.35, 8.56], [2.72, 13.41, 9.3], [2.72, 8.63, 9.3], [3.92, 11.02, 10.11], [4.71, 7.35, 10.33], [0.95, 12.3, 11.26], [0.95, 9.74, 11.26], [2.2, 7.35, 11.74], [4.61, 11.02, 11.89], [3.41, 9.73, 12.46], [3.4, 12.3, 12.45], [4.54, 7.35, 13.27], [0.49, 11.02, 13.58], [1.63, 8.64, 14.37], [1.63, 13.4, 14.37], [2.85, 11.02, 14.99], [0.42, 7.35, 14.99], [4.08, 13.4, 15.6], [4.08, 8.64, 15.6], [0.35, 11.02, 16.39], [1.16, 7.35, 16.7], [2.3, 12.31, 17.49], [2.3, 9.73, 17.49], [3.53, 7.35, 18.11], [1.09, 11.02, 18.11], [4.75, 9.73, 18.73], [4.75, 12.31, 18.73], [1.02, 7.35, 19.52], [1.84, 11.02, 19.83], [2.9, 8.65, 20.72], [3.01, 13.41, 20.64], [4.2, 11.01, 21.21], [1.68, 7.35, 21.25], [0.6, 13.35, 21.82], [0.42, 8.61, 21.86], [1.64, 10.65, 22.91], [2.33, 7.35, 23.09], [3.52, 12.3, 23.43], [3.78, 9.82, 24.26], [4.7, 7.35, 24.22], [2.46, 11.16, 24.49], [1.59, 9.8, 25.68], [1.14, 12.41, 24.82], [3.44, 12.07, 25.93], [0.11, 11.03, 41.01], [2.54, 11.03, 41.01], [3.76, 5.86, 39.94], [3.76, 8.85, 39.93], [1.33, 7.36, 39.87], [1.33, 9.93, 38.84], [1.33, 4.78, 38.84], [0.11, 7.36, 37.42], [2.54, 7.36, 37.42], [3.76, 4.92, 37.4], [3.76, 9.79, 37.4], [1.33, 4.75, 35.94], [1.33, 9.96, 35.94], [1.33, 7.36, 35.01], [3.76, 8.84, 34.83], [3.76, 5.87, 34.83], [2.54, 11.03, 33.78], [0.11, 11.03, 33.78], [1.33, 5.86, 32.74], [1.33, 8.85, 32.74], [3.77, 7.36, 32.55], [3.77, 9.97, 31.58], [3.77, 4.74, 31.58], [2.58, 7.36, 30.12], [0.13, 7.36, 30.14], [1.35, 4.96, 30.14], [1.34, 9.75, 30.14], [3.78, 4.82, 28.81], [3.78, 9.89, 28.81], [3.83, 7.36, 27.61], [1.41, 8.89, 27.61], [1.41, 5.83, 27.61], [2.55, 3.68, 41.01], [0.11, 3.69, 41.01], [1.33, 13.2, 39.94], [1.33, 1.51, 39.93], [3.76, 0.01, 39.87], [3.76, 2.58, 38.84], [3.76, 12.13, 38.84], [2.55, 0.01, 37.42], [0.1, 0.01, 37.42], [1.33, 12.27, 37.4], [1.33, 2.45, 37.4], [3.76, 12.1, 35.94], [3.76, 2.62, 35.94], [3.76, 0.01, 35.01], [1.33, 1.49, 34.83], [1.33, 13.22, 34.83], [0.11, 3.68, 33.78], [2.54, 3.68, 33.78], [3.76, 13.2, 32.76], [3.76, 1.51, 32.76], [1.32, 0.01, 32.57], [1.32, 2.64, 31.6], [1.32, 12.07, 31.59], [0.09, 0.01, 30.18], [2.52, 0.01, 30.15], [3.75, 12.3, 30.18], [3.75, 2.42, 30.18], [1.3, 12.18, 28.84], [1.3, 2.54, 28.84], [1.25, 0.01, 27.63], [3.7, 1.55, 27.69], [3.7, 13.17, 27.69]], "largest_force_eV_per_A": 0.039}, "notes_on_the_results": {"warnings": ["The Fermi level has reached r²SCAN's own conduction band, whose carriers hold it back, so the barriers are less sure. The edges are read just behind the relaxed atoms."]}, "run_times": ["structure search with the learned potential PET-MAD and D3 (160 atoms): 321 s on 16 vCPUs (Intel Xeon).", "r²SCAN+rVV10 potentials and edges of a bulk crystal in our DFT code (8 atoms): 5 s on 16 vCPUs (AMD EPYC).", "HSE06 band edges of a bulk crystal in our DFT code (8 atoms): 7 s on 16 vCPUs (AMD EPYC).", "r²SCAN+rVV10 relaxation of a slab in our DFT code, 7 runs (64 to 160 atoms): 116 to 2,229 s each on 16 vCPUs (AMD EPYC, Intel Xeon).", "r²SCAN+rVV10 single point of a slab in our DFT code, 3 runs (160 atoms): 215 to 374 s each on 60 vCPUs (AMD EPYC).", "r²SCAN+rVV10 single point of a slab in our DFT code, 4 runs (64 to 96 atoms): 68 to 117 s each on 16 vCPUs (Intel Xeon)."]}